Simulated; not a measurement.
{"formula": "FrRbSb3", "space_group": "Fmmm", "property": "band gap", "method": {"name": "HSE06, without phonons or spin–orbit coupling, but for the values that name the coupling", "program": "dft", "known_error": "In our tests on 27 semiconductors to which it gave under 1 eV, HSE06 missed the measured gap by 0.2 eV on average."}, "notes": ["The change that spin–orbit coupling makes to the gap is from HSE06 made self-consistent with it.", "Coordinates of k are in the reciprocal axes of the conventional cell.", "The remaining notes are on the crystal's structure and ground state.", "Nearly all the compounds of Fr from which the hull is built are copies of like elements' compounds, so a missing competing phase is likelier than usual."], "values": {"band_gap_eV": 0.34, "gap_type": "direct", "valence_top_at": "zone-boundary point k = (0, 1, 0)", "conduction_bottom_at": "zone-boundary point k = (0, 1, 0)", "least_direct_gap_eV": 0.34, "band_gap_with_spin_orbit_eV": 0.33, "least_direct_gap_with_spin_orbit_eV": 0.33}, "structure": {"cell": {"a": 9.247, "b": 11.248, "c": 17.504}, "sites": [["Fr", "8f", 0.25, 0.25, 0.25], ["Rb", "8h", 0, 0.2395, 0], ["Sb", "8i", 0, 0, 0.1552], ["Sb", "16n", 0.2647, 0, 0.0794]], "relaxed_in": "r²SCAN+rVV10", "starting_structure": "a guess, made by putting other elements into another crystal's structure, with its cell estimated from like compounds, by learned potentials and a fit to DFT's volumes"}, "ground_state": {"method": "r²SCAN+rVV10", "program": "dft", "energy_above_hull_meV_per_atom": 24, "band_gap_eV": 0.23, "band_gap_with_spin_orbit_eV": 0.22, "magnetic_order": "none"}, "notes_on_the_results": {"notes": ["The coupling changes the ground state's gap by at most a third, and on average narrows its direct gaps by under a third of the least one, so the bands are taken not to be inverted by it."]}, "run_times": {"this_property": ["HSE06 single point with band energies, 4 runs (10 atoms): from 16 s (3×3×3 k-mesh, bands at 4 k-points) to 33 s (45 k-points, bands at 4 k-points) on 32 vCPUs (Intel Xeon), summing to 98 s.", "HSE06 single point with band energies, 3 runs (10 atoms, 9 k-points): from 20 s to 28 s (both of those: bands at 4 k-points) on 16 vCPUs (Intel Xeon), summing to 71 s.", "HSE06+SOC single point with band energies, 2 runs (10 atoms, 3×3×3 k-mesh): 1.7 h (bands at 1 k-point) and 3.0 h (bands at 4 k-points) on 16 vCPUs (Intel Xeon).", "Together these used 78 vCPU-hours."]}}